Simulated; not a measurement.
{"material": "amorphous As₃₅Te₆₅", "family": "chalcogenide glasses", "design": {"Ge": 0, "As": 35, "Sb": 0, "Si": 0, "Ga": 0, "chalcogens": {"Te": 100}}, "nominal_atomic_percent": {"As": 35, "Te": 65.0}, "method": "One small cell of this glass, which a learned potential quenched from the melt. r²SCAN-D3 in the DFT code relaxed the atoms without spin, in a cell whose volume the potential had set, and HSE06 was run on the result. A gap lies between a cell's highest filled and lowest empty levels at Γ. The gap without tail states leaves about four orbitals per hundred atoms out of each band. The formation energy is from the elements' crystals, with no correction. The quench is many orders of magnitude faster than any real melt's, and the glass has no hydrogen or pores, so a deposited film may be denser or lighter. This composition may crystallise or unmix when it is really melted. In tests r²SCAN-D3 lowered the potential's resting cells by 20 to 75 meV/atom, so the potential's structures are approximate.", "check_against_measurements": "None of these values has been checked against measurements.", "atoms_in_the_cell": {"As": 28, "Te": 52}, "shows_crystalline_order": false, "formation_energy_ev_per_atom": 0.111, "r2scan_gap_ev": 0.525, "r2scan_gap_without_tail_states_ev": 1.009, "hse06_gap_ev": 0.764, "hse06_gap_without_tail_states_ev": 1.35, "relaxation": {"converged": true, "steps": 29, "energy_change_ev": -3.002, "largest_force_left_ev_per_angstrom": 0.061}, "structure_from_the_learned_potential": {"cubic_cell_side_angstrom": 13.822, "positions_angstrom": {"As": [[3.792, 3.457, 0.224], [12.223, 1.893, 10.427], [2.425, 7.659, 1.824], [3.293, 10.165, 4.29], [2.131, 1.206, 11.952], [6.948, 10.62, 10.881], [6.646, 9.229, 4.955], [10.66, 0.087, 11.214], [3.566, 12.226, 5.694], [1.238, 5.636, 0.911], [5.07, 13.505, 11.362], [5.492, 10.591, 3.201], [5.542, 12.854, 4.267], [12.676, 7.544, 8.39], [10.565, 9.976, 10.676], [10.877, 10.632, 2.242], [4.125, 10.682, 13.562], [4.508, 11.111, 11.145], [12.23, 0.316, 5.418], [8.544, 6.434, 10.804], [4.678, 11.271, 7.729], [7.502, 12.942, 11.635], [10.047, 11.109, 13.765], [6.255, 7.049, 11.672], [2.418, 3.952, 2.316], [10.524, 3.717, 10.896], [0.304, 3.882, 7.43], [11.455, 13.755, 3.066]], "Te": [[2.659, 8.397, 9.874], [12.739, 5.896, 2.108], [1.305, 12.984, 10.489], [10.782, 10.162, 6.487], [9.268, 8.319, 9.068], [10.711, 2.319, 6.322], [12.427, 4.987, 5.764], [0.877, 11.419, 2.244], [7.434, 2.564, 8.761], [6.893, 5.291, 5.405], [12.004, 12.766, 13.149], [5.398, 1.201, 0.779], [3.114, 8.263, 13.149], [2.825, 2.923, 10.074], [9.039, 13.006, 3.877], [10.106, 7.827, 5.013], [3.917, 2.576, 6.641], [0.967, 0.326, 7.877], [9.134, 8.701, 2.546], [13.041, 9.05, 10.538], [7.961, 12.706, 0.418], [11.168, 2.33, 2.061], [2.818, 5.043, 11.845], [13.14, 10.969, 5.135], [9.036, 5.147, 3.525], [8.521, 4.914, 7.767], [3.73, 0.004, 2.583], [5.277, 7.668, 9.26], [7.079, 9.176, 13.083], [13.033, 9.358, 1.373], [10.847, 12.173, 9.207], [13.448, 5.317, 9.543], [7.152, 10.974, 6.851], [5.767, 5.162, 0.668], [9.799, 7.096, 13.043], [1.281, 8.057, 7.268], [0.181, 6.957, 4.514], [5.657, 2.825, 4.492], [8.577, 0.494, 6.362], [0.648, 1.983, 2.041], [13.601, 2.288, 12.658], [4.336, 8.369, 5.928], [2.586, 5.029, 6.648], [4.7, 6.601, 2.795], [5.285, 13.688, 8.733], [0.761, 1.369, 4.873], [11.706, 5.056, 12.897], [8.844, 2.623, 12.642], [1.769, 11.95, 13.416], [8.405, 2.601, 2.598], [6.527, 3.377, 11.33], [0.865, 11.317, 7.452]]}}, "structure_relaxed_by_dft": {"cubic_cell_side_angstrom": 13.822, "positions_angstrom": {"As": [[3.656, 3.345, 0.311], [12.093, 2.01, 10.593], [2.37, 7.704, 1.727], [3.07, 10.117, 4.324], [1.967, 1.18, 11.886], [6.624, 10.45, 10.729], [6.506, 8.973, 4.561], [10.4, 0.233, 11.261], [3.728, 12.22, 5.562], [1.061, 5.781, 0.774], [4.871, 13.326, 11.114], [5.139, 10.286, 2.9], [5.64, 12.461, 3.964], [12.811, 7.618, 8.663], [10.626, 9.977, 10.792], [11.058, 11.014, 2.29], [3.906, 10.67, 13.391], [4.136, 10.948, 10.939], [12.233, 0.257, 5.219], [8.702, 6.469, 10.836], [4.881, 11.05, 7.431], [7.311, 12.757, 11.486], [10.264, 11.211, 13.775], [6.374, 6.904, 11.583], [2.179, 4.133, 2.236], [10.439, 3.799, 11.29], [0.407, 3.928, 7.505], [11.311, 0.347, 2.858]], "Te": [[2.853, 6.881, 9.658], [12.677, 6.137, 2.154], [0.667, 13.214, 10.484], [11.1, 10.481, 6.24], [9.48, 8.317, 9.047], [10.765, 2.112, 6.337], [12.449, 5.259, 6.014], [0.91, 11.904, 2.195], [7.806, 2.393, 9.019], [7.016, 5.711, 6.088], [11.79, 13.284, 13.304], [5.454, 0.662, 0.485], [2.947, 8.229, 13.078], [2.696, 2.705, 9.848], [8.814, 13.547, 3.458], [10.352, 8.124, 4.933], [4.214, 2.56, 6.669], [1.164, 0.381, 7.906], [9.097, 9.321, 2.774], [13.127, 9.081, 10.808], [7.814, 12.431, 0.377], [10.943, 2.925, 2.433], [3.313, 4.667, 11.773], [13.755, 10.871, 5.419], [8.312, 5.62, 3.652], [8.846, 4.78, 7.909], [3.838, 0.033, 2.588], [5.579, 7.586, 9.156], [6.894, 9.168, 12.948], [13.251, 9.51, 1.915], [10.78, 12.182, 9.31], [13.713, 5.363, 9.704], [7.29, 10.725, 6.388], [5.651, 4.954, 0.823], [9.636, 7.26, 13.149], [1.416, 8.19, 7.523], [0.204, 6.933, 4.505], [4.99, 2.31, 4.101], [8.948, 0.077, 6.349], [0.511, 2.041, 1.99], [13.638, 2.556, 12.619], [4.249, 8.231, 5.791], [2.583, 4.778, 6.271], [4.499, 6.418, 2.833], [5.742, 13.342, 8.588], [0.666, 1.495, 4.801], [11.832, 5.533, 12.709], [8.989, 2.814, 13.232], [1.562, 11.925, 13.302], [8.231, 2.783, 3.205], [6.748, 3.048, 11.475], [1.317, 11.262, 7.785]]}}, "run_times": ["a learned potential's quench at 0.5 K/ps in LAMMPS, 4 melts to a run, 4 runs (400 atoms): 6,215 to 6,298 s each on 4 vCPUs (AMD EPYC).", "a learned potential's quench of 6 small cells in LAMMPS (80 atoms): 223 s on 4 vCPUs (AMD EPYC).", "r²SCAN-D3 relaxation, 6 runs (80 atoms): 225 to 661 s each on 16 vCPUs (Intel Xeon).", "r²SCAN-D3 single point, 6 runs (80 atoms): 19 to 65 s each on 16 vCPUs (AMD EPYC, Intel Xeon).", "HSE06 single point, 6 runs (80 atoms): 413 to 575 s each on 16 vCPUs (Intel Xeon)."]}